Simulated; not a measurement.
{"material": "Pm-3m SrMg(110) on P-4m2 InGaAs₂(100) [zincblende (110)]", "family": "metals on semiconductors and insulators", "design": {"substrate": "InGaAs2", "film": "SrMg", "fit": 1}, "method": "One abrupt interface between two stoichiometric slabs in vacuum, at 0 K, with the film strained to the substrate. Indices are on the axes of each space group's standard setting. Each crystal was relaxed beforehand in r²SCAN+rVV10 in VASP. The learned potential PET-MAD ranked its faces and endings, and with D3 chose the arrangement, and but for magnetic metals and some other magnets set the film's thinning and inner displacements and each slab's far face, which DFT holds as they are. r²SCAN+rVV10 in our DFT code (PAW, 480 eV, dipole correction) relaxed up to 6 Å on each side of the interface, and the same atoms of each slab alone, for up to three pairs of endings. The values are those of the pair with the highest work of separation less the cost of its two cuts, which is the potential's less what the bare slabs gain in DFT. Band edges are those of the unstrained bulk crystals in HSE06, plus any spin–orbit shift from r²SCAN in VASP, lined up by the atoms' potentials in each slab's middle, and followed to the interface along any field there.", "check_against_measurements": {"summary": "The barriers were compared with published measurements on 249 pairs, whatever face was measured and with a pair's two barriers related by its measured gap, and were 0.45 eV off for electrons and 0.53 for holes (root mean square), with the largest misses on wide gaps. Their differences between two substrates under one metal beat predicting none, though for electrons only narrowly without the gaps of over 5 eV, but those between two metals on one substrate didn't: they were 0.44 eV off against 0.38, though 70% of those measured at 0.2 eV or more had the right sign. The works were compared with those of 62 pairs, mostly from liquid drops on ceramics or glass and then raised by 28% (the median by which the solid metals' calculated surface energies exceed their liquids' measured surface tensions), and were 0.76 J/m² too high on average, most of all on nitrides, SiC and diamond, and their differences were worse than predicting none (1.04 against 0.54 J/m²). The dipole is unchecked. Where two metals' barriers were calculated to differ by 0.65 eV or more, the measured difference was typically a third of that, so a ranking of metals is the calculation's, and may not hold in real contacts. The 25 electron barriers that were calculated at 0.6 eV or less, with 1.5 eV or more for holes, were 0.5 eV too low on average. About a fifth of the library was added after this comparison: most of its magnets, ordered alloys and semimetals, every crystal of over 24 atoms, and those with Pr, Nd or a noble gas. Eleven electron barriers with those metals, seven of them Cr's, were then 0.77 eV off, or 0.43 without Cr on BN, which was 2.2 eV too low. Three more were stopped unfinished.", "properties": {"electron barrier": {"bar": "missed, with an error in a change of substrate of 0.63 eV, against a bar of 0.40 and 1.31 for predicting no change", "least_change_taken_as_resolved": "0.65 eV"}, "hole barrier": {"bar": "missed, with an error in a change of substrate of 0.80 eV, against a bar of 0.40 and 1.71 for predicting no change", "least_change_taken_as_resolved": "0.8 eV"}}, "failed": {"a barrier's change between two metals on one substrate": "an error of 0.44 eV, against a bar of 0.40 and 0.38 for predicting no change", "work of separation": "an error in a change of 1.04 J/m², against a bar of 0.45 and 0.54 for predicting no change"}}, "known_limit": "Against measurements of liquid metals on crystals with a gap, this method's works of separation did worse than predicting no change. They are those of ideal, clean faces, and can be many times the measured ones, above all on diamond, SiC and nitrides.", "warnings": ["Under this face, InGaAs₂'s ordered cell has planes with unlike shares of In and Ga, where a random alloy's are alike. So its bare levels and the values belong to this ordering and ending, and needn't be the alloy's.", "InGaAs₂ is a small ordered cell, which stands for a crystal whose mixed atoms are usually disordered. Its gap and band edges may differ from a random one's by a few tenths of an eV.", "Nothing tests how far the two crystals would react in time, or whether this interface could be grown. Other faces, endings or oxygen contents can give very different values."], "caution": "Some of these results are doubtful; see the notes after them.", "substrate": {"formula": "InGaAs2", "space_group": "P-4m2", "lattice_lengths_A": [4.129, 4.129, 5.929], "face": "(100)", "cells_in_the_ending": 1, "outer_planes_before_relaxing": "InAs, GaAs at 2.1 Å", "on_the_relaxed_bare_face": "each element's outermost atom lies at a depth of 0.0 Å for As, 0.6 Å for In and 2.2 Å for Ga", "hse06_gap_eV": 0.56, "r2scan_rvv10_gap_without_spin_orbit_coupling_eV": 0.33, "spin_orbit_coupling_included": true, "bare_ionisation_energy_eV": 4.96, "bare_electron_affinity_eV": 4.4}, "film": {"formula": "SrMg", "space_group": "Pm-3m", "lattice_lengths_A": [4.179, 4.179, 4.179], "face": "(110)", "cells_in_the_ending": 1, "outer_planes_before_relaxing": "SrMg, SrMg at 3.0 Å", "on_the_relaxed_bare_face": "each element's outermost atom lies at a depth of 0.0 Å for Sr and 0.2 Å for Mg", "note": "The lattice lengths are the unstrained crystal's, and the bare levels the strained film's.", "bare_work_function_eV": 2.99}, "fit": "1 cell of SrMg(110) on 1 of InGaAs₂(100), with [001] along [010], in 24.5 Å² and 32 atoms; the film is strained by +0.3% and −1.2% in the plane and +0.3% along its normal", "values": {"electron_barrier_eV": 0.04, "hole_barrier_eV": 0.52, "work_of_separation_J_per_m2": 1.8, "shortest_distance_across_A": 2.89, "interface_dipole_eV": -1.45}, "standard_errors": {"electron_barrier_eV": 0.2, "hole_barrier_eV": 0.2, "interface_dipole_eV": 0.2}, "definitions": {"electron_barrier_eV": "The substrate's conduction edge less the Fermi level.", "hole_barrier_eV": "The Fermi level less the substrate's valence edge.", "work_of_separation_J_per_m2": "The energy to part the interface into two relaxed slabs, with the film still strained.", "shortest_distance_across_A": "The shortest distance between an atom of the substrate and one of the film.", "interface_dipole_eV": "How far joining raises the film's levels against the substrate's, from where a common vacuum level puts them.", "standard_errors": "Rough allowances for tied endings, a field in a slab, charge in r²SCAN's bands or a semimetal's gap on the k-mesh. They aren't statistical, and leave out the method's own error."}, "search": ["the learned potential PET-MAD, with D3's dispersion, relaxed 32 placings of 2 pairs of endings, and has a work of separation of 1.78 J/m² for this one", "InGaAs₂ ends, before relaxing and in one cell of its face, in InAs, GaAs at 2.1 Å", "SrMg ends, before relaxing and in one cell of its face, in SrMg, SrMg at 3.0 Å", "InGaAs₂'s indices are on its ordered cell's axes, and its (100) is the (110) face of its parent zincblende"], "other_endings": ["in the same DFT with InGaAs₂ ending in GaAs, InAs at 2.1 Å, which ranks 0.06 J/m² behind: electron barrier −0.02 eV, hole barrier 0.57 eV, dipole −1.61 eV and work of separation 1.74 J/m², with a bare ionisation energy of 5.18 eV for InGaAs₂ and Mg–As nearest across (its joined cell's furthest atom, of Mg, moved 0.51 Å; less sure, for charge in r²SCAN's own bands and a negative barrier)"], "bonding": "shortest distance across 2.89 Å (Mg–As, the film's atom first); contacts within 1.17 times their covalent radii and 0.7 Å of both atoms' shortest: Mg–As 4.1 per nm² at 2.89 Å, Mg–In 8.2 per nm² at 3.05 Å, Sr–As 8.2 per nm² at 3.12 Å, Sr–In 8.2 per nm² at 3.39–3.52 Å", "structure": {"cell_A": [[4.129, 0.0, 0.0], [0.0, 5.929, 0.0], [0.0, 0.0, 48.0]], "symbols": "Ga As In As Ga As In As Ga As In As Ga As In As Ga As In As Ga As In As Sr Mg Sr Mg Sr Mg Sr Mg", "substrate_atoms": 24, "positions_from_the_learned_potential_A": [[2.06, 2.57, 7.78], [4.12, 1.47, 7.01], [0.0, 0.03, 9.24], [2.06, 4.35, 9.44], [2.07, 2.94, 11.48], [0.0, 1.56, 11.41], [0.0, 0.0, 13.51], [2.06, 4.33, 13.51], [2.06, 2.96, 15.58], [0.0, 1.6, 15.58], [0.0, 0.0, 17.64], [2.06, 4.33, 17.64], [2.06, 2.96, 19.71], [0.0, 1.6, 19.71], [0.0, 0.0, 21.77], [2.06, 4.33, 21.77], [2.06, 2.96, 23.84], [0.0, 1.6, 23.84], [4.13, 0.01, 25.91], [2.06, 4.35, 25.87], [2.06, 2.98, 27.9], [4.13, 1.62, 28.01], [4.12, 0.09, 30.15], [2.06, 4.28, 29.99], [4.12, 0.31, 40.99], [2.06, 3.28, 40.9], [0.0, 3.29, 38.03], [2.06, 0.32, 38.06], [4.13, 0.36, 35.14], [2.06, 3.37, 34.89], [4.13, 2.95, 31.89], [2.06, 5.84, 32.37]], "relaxed_positions_A": [[2.06, 2.57, 7.78], [4.12, 1.47, 7.01], [0.0, 0.03, 9.24], [2.06, 4.35, 9.44], [2.07, 2.94, 11.48], [0.0, 1.56, 11.41], [0.0, 0.0, 13.51], [2.06, 4.33, 13.51], [2.06, 2.96, 15.58], [0.0, 1.6, 15.58], [0.0, 0.0, 17.64], [2.06, 4.33, 17.64], [2.06, 2.96, 19.71], [0.0, 1.6, 19.71], [0.0, 0.0, 21.77], [2.06, 4.33, 21.77], [2.06, 2.96, 23.84], [0.0, 1.6, 23.84], [4.13, 0.0, 25.92], [2.06, 4.34, 25.87], [2.06, 2.97, 27.91], [4.13, 1.6, 28.0], [4.13, 0.09, 30.17], [2.06, 4.27, 29.99], [4.13, 0.32, 41.02], [2.06, 3.28, 40.93], [0.0, 3.29, 38.06], [2.06, 0.32, 38.09], [4.13, 0.39, 35.18], [2.06, 3.43, 34.91], [4.13, 2.98, 31.94], [2.06, 5.86, 32.41]], "largest_force_eV_per_A": 0.045}, "notes_on_the_results": {"warnings": ["The Fermi level has reached r²SCAN's own conduction band, whose carriers hold it back, so the barriers are less sure. The edges are read just behind the relaxed atoms.", "In the joined cell, through much of the slab of SrMg, some distances between neighbours have changed by about 0.3 Å beyond any strain, so it may no longer have the structure that is named."]}, "run_times": ["structure search with the learned potential PET-MAD and D3 (32 atoms): 107 s on 16 vCPUs (AMD EPYC).", "r²SCAN+rVV10 potentials and edges of a bulk crystal in our DFT code (4 atoms): 6 s on 16 vCPUs (AMD EPYC).", "HSE06 band edges of a bulk crystal in our DFT code (4 atoms): 7 s on 16 vCPUs (AMD EPYC).", "r²SCAN+rVV10 relaxation of a slab in our DFT code, 4 runs (24 to 32 atoms): 25 to 64 s each on 16 vCPUs (AMD EPYC).", "r²SCAN+rVV10 single point of a slab in our DFT code, 4 runs (24 to 32 atoms): 33 to 63 s each on 16 vCPUs (AMD EPYC).", "r²SCAN+rVV10 relaxation of a slab in our DFT code (8 atoms): 20 s on 16 vCPUs (AMD EPYC).", "r²SCAN+rVV10 single point of a slab in our DFT code (8 atoms): 34 s on 16 vCPUs (Intel Xeon)."]}